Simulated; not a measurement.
{"material": "P2₁/c Pd₇Se₂(001) on P4/nmm LaCuOSe(101)", "family": "metals on semiconductors and insulators", "design": {"substrate": "LaCuOSe", "film": "Pd7Se2", "fit": 1}, "method": "One abrupt interface between two stoichiometric slabs in vacuum, at 0 K, with the film strained to the substrate. Indices are on the axes of each space group's standard setting. Each crystal was relaxed beforehand in r²SCAN+rVV10 in VASP. The learned potential PET-MAD ranked its faces and endings, and with D3 chose the arrangement, and but for magnetic metals and some other magnets set the film's thinning and inner displacements and each slab's far face, which DFT holds as they are. r²SCAN+rVV10 in our DFT code (PAW, 480 eV, dipole correction) relaxed up to 6 Å on each side of the interface, and the same atoms of each slab alone, for up to three pairs of endings. The values are those of the pair with the highest work of separation less the cost of its two cuts, which is the potential's less what the bare slabs gain in DFT. Band edges are those of the unstrained bulk crystals in HSE06, plus any spin–orbit shift from r²SCAN in VASP, lined up by the atoms' potentials in each slab's middle, and followed to the interface along any field there.", "check_against_measurements": {"summary": "The barriers were compared with published measurements on 249 pairs, whatever face was measured and with a pair's two barriers related by its measured gap, and were 0.45 eV off for electrons and 0.53 for holes (root mean square), with the largest misses on wide gaps. Their differences between two substrates under one metal beat predicting none, though for electrons only narrowly without the gaps of over 5 eV, but those between two metals on one substrate didn't: they were 0.44 eV off against 0.38, though 70% of those measured at 0.2 eV or more had the right sign. The works were compared with those of 62 pairs, mostly from liquid drops on ceramics or glass and then raised by 28% (the median by which the solid metals' calculated surface energies exceed their liquids' measured surface tensions), and were 0.76 J/m² too high on average, most of all on nitrides, SiC and diamond, and their differences were worse than predicting none (1.04 against 0.54 J/m²). The dipole is unchecked. Where two metals' barriers were calculated to differ by 0.65 eV or more, the measured difference was typically a third of that, so a ranking of metals is the calculation's, and may not hold in real contacts. The 25 electron barriers that were calculated at 0.6 eV or less, with 1.5 eV or more for holes, were 0.5 eV too low on average. About a fifth of the library was added after this comparison: most of its magnets, ordered alloys and semimetals, every crystal of over 24 atoms, and those with Pr, Nd or a noble gas. Eleven electron barriers with those metals, seven of them Cr's, were then 0.77 eV off, or 0.43 without Cr on BN, which was 2.2 eV too low. Three more were stopped unfinished.", "properties": {"electron barrier": {"bar": "missed, with an error in a change of substrate of 0.63 eV, against a bar of 0.40 and 1.31 for predicting no change", "least_change_taken_as_resolved": "0.65 eV"}, "hole barrier": {"bar": "missed, with an error in a change of substrate of 0.80 eV, against a bar of 0.40 and 1.71 for predicting no change", "least_change_taken_as_resolved": "0.8 eV"}}, "failed": {"a barrier's change between two metals on one substrate": "an error of 0.44 eV, against a bar of 0.40 and 0.38 for predicting no change", "work of separation": "an error in a change of 1.04 J/m², against a bar of 0.45 and 0.54 for predicting no change"}}, "known_limit": "Against measurements of liquid metals on crystals with a gap, this method's works of separation did worse than predicting no change. They are those of ideal, clean faces, and can be many times the measured ones, above all on diamond, SiC and nitrides.", "warnings": ["Nothing tests how far the two crystals would react in time, or whether this interface could be grown. Other faces, endings or oxygen contents can give very different values."], "caution": "Some of these results are doubtful; see the notes after them.", "substrate": {"formula": "LaCuOSe", "space_group": "P4/nmm", "lattice_lengths_A": [4.043, 4.043, 8.748], "face": "(101)", "cells_in_the_ending": 1, "outer_planes_before_relaxing": "Se, CuO at 0.6 Å, La at 1.1 Å, La at 1.9 Å", "on_the_relaxed_bare_face": "each element's outermost atom lies at a depth of 0.0 Å for Se, 0.6 Å for O, 1.0 Å for La and 1.0 Å for Cu", "hse06_gap_eV": 2.62, "r2scan_rvv10_gap_without_spin_orbit_coupling_eV": 1.82, "spin_orbit_coupling_included": true, "bare_ionisation_energy_eV": 5.05, "bare_electron_affinity_eV": 2.43}, "film": {"formula": "Pd7Se2", "space_group": "P2_1/c", "lattice_lengths_A": [5.568, 5.364, 9.458], "face": "(001)", "cells_in_the_ending": 1, "outer_planes_before_relaxing": "Pd, Pd at 0.7 Å, PdSe at 1.3 Å, Pd at 2.0 Å", "on_the_relaxed_bare_face": "each element's outermost atom lies at a depth of 0.0 Å for Se and 0.2 Å for Pd", "note": "The lattice lengths are the unstrained crystal's, and the bare levels the strained film's.", "bare_work_function_eV": 4.98}, "fit": "4 cells of Pd₇Se₂(001) on 3 of LaCuOSe(101), with [010] along [1-1-1], in 116.9 Å² and 228 atoms; the film is strained by +1.8% and −3.9% in the plane and +2.1% along its normal", "values": {"electron_barrier_eV": 1.86, "hole_barrier_eV": 0.76, "work_of_separation_J_per_m2": 1.21, "shortest_distance_across_A": 2.15, "interface_dipole_eV": 0.69}, "standard_errors": {}, "definitions": {"electron_barrier_eV": "The substrate's conduction edge less the Fermi level.", "hole_barrier_eV": "The Fermi level less the substrate's valence edge.", "work_of_separation_J_per_m2": "The energy to part the interface into two relaxed slabs, with the film still strained.", "shortest_distance_across_A": "The shortest distance between an atom of the substrate and one of the film.", "interface_dipole_eV": "How far joining raises the film's levels against the substrate's, from where a common vacuum level puts them."}, "search": ["the learned potential PET-MAD, with D3's dispersion, relaxed 64 placings of 4 pairs of endings, and has a work of separation of 1.32 J/m² for this one", "LaCuOSe ends, before relaxing and in one cell of its face, in Se, CuO at 0.6 Å, La at 1.1 Å, La at 1.9 Å", "Pd₇Se₂ ends, before relaxing and in one cell of its face, in Pd, Pd at 0.7 Å, PdSe at 1.3 Å, Pd at 2.0 Å"], "other_endings": ["in the same DFT with LaCuOSe ending in La, CuO at 0.5 Å, Se at 1.1 Å, Se at 1.7 Å, which ranks 0.04 J/m² behind: electron barrier 2.16 eV, hole barrier 0.46 eV, dipole +2.16 eV and work of separation 1.17 J/m², with a bare ionisation energy of 3.29 eV for LaCuOSe and Pd–O nearest across (its joined cell's furthest atom, of Pd, moved 1.74 Å; less sure, for a field in a slab, a rearranged joined cell and a slab that may have changed form)", "in the same DFT with Pd₇Se₂ ending in Pd, PdSe at 0.6 Å, Pd at 1.3 Å, Pd at 2.1 Å, which ranks 0.21 J/m² behind: electron barrier 1.85 eV, hole barrier 0.78 eV, dipole +0.86 eV and work of separation 0.97 J/m², with a bare work function of 5.14 eV for Pd₇Se₂ and Pd–O nearest across (its joined cell's furthest atom, of Se, moved 2.18 Å; less sure, for a rearranged joined cell and a slab that may have changed form)"], "bonding": "shortest distance across 2.15 Å (Pd–O, the film's atom first); contacts within 1.17 times their covalent radii and 0.7 Å of both atoms' shortest: Pd–O 1.7 per nm² at 2.15–2.31 Å, Se–Cu 2.6 per nm² at 2.34–2.69 Å, Pd–Se 6.8 per nm² at 2.42–2.74 Å, Pd–Cu 5.1 per nm² at 2.55–3.03 Å, Pd–La 3.4 per nm² at 3.00–3.58 Å, Se–La 3.4 per nm² at 3.30–3.60 Å", "structure": {"cell_A": [[4.043, 9.637, 0.0], [-12.128, 0.0, 0.0], [0.0, 0.0, 46.08]], "symbols": "Se Cu O La La Cu O Se Se Cu O La La Cu O Se Se Cu O La La Cu O Se Se Cu O La La Cu O Se Se Cu O La La Cu O Se Se Cu O La La Cu O Se Se Cu O La La Cu O Se Se Cu O La La Cu O Se Se Cu O La La Cu O Se Se Cu O La La Cu O Se Se Cu O La La Cu O Se Se Cu O La La Cu O Se Se Cu O La La Cu O Se Se Cu O La La Cu O Se Se Cu O La La Cu O Se Pd Se Pd Pd Pd Pd Se Pd Pd Pd Se Pd Pd Pd Pd Se Pd Pd Pd Se Pd Pd Pd Pd Se Pd Pd Pd Se Pd Pd Pd Pd Se Pd Pd Pd Se Pd Pd Pd Pd Se Pd Pd Pd Se Pd Pd Pd Pd Se Pd Pd Pd Se Pd Pd Pd Pd Se Pd Pd Pd Se Pd Pd Pd Pd Se Pd Pd Pd Se Pd Pd Pd Pd Se Pd Pd Pd Se Pd Pd Pd Pd Se Pd Pd Pd Se Pd Pd Pd Pd Se Pd Pd Pd Se Pd Pd Pd Pd Se Pd Pd", "substrate_atoms": 120, "positions_from_the_learned_potential_A": [[-8.08, 3.3, 6.83], [-6.06, 2.53, 7.78], [-8.09, 6.85, 7.45], [-6.07, 5.77, 7.87], [-8.09, 8.78, 8.74], [-8.08, 2.94, 9.32], [-6.06, 7.72, 9.21], [-6.06, 1.47, 9.94], [-8.08, 5.09, 10.47], [-6.07, 3.71, 11.06], [-8.09, 8.5, 11.07], [-6.06, 7.4, 11.61], [-8.09, 0.85, 12.39], [-8.09, 4.55, 12.91], [-6.06, 9.37, 12.91], [-6.06, 3.22, 13.53], [-8.09, 6.73, 14.13], [-6.06, 5.4, 14.75], [-8.09, 0.58, 14.75], [-6.06, 9.09, 15.27], [-8.09, 2.55, 16.06], [-8.09, 6.25, 16.58], [-6.06, 1.43, 16.58], [-6.06, 4.91, 17.2], [-8.09, 8.43, 17.8], [-6.06, 7.09, 18.42], [-8.09, 2.27, 18.42], [-6.06, 1.15, 18.94], [-8.08, 4.21, 19.76], [-8.16, 7.99, 20.26], [-6.06, 3.11, 20.24], [-6.1, 6.59, 20.77], [-8.08, 0.49, 21.46], [-6.14, 8.82, 21.76], [-8.08, 3.9, 22.08], [-6.03, 2.9, 22.66], [-8.03, 5.93, 23.38], [-7.76, 0.02, 23.86], [-6.05, 4.93, 23.67], [-5.82, 8.43, 24.13], [-4.04, 3.3, 6.83], [-2.02, 2.53, 7.78], [-4.04, 6.85, 7.45], [-2.03, 5.77, 7.87], [-4.04, 8.78, 8.74], [-4.04, 2.94, 9.32], [-2.02, 7.72, 9.21], [-2.02, 1.47, 9.94], [-4.04, 5.09, 10.47], [-2.02, 3.71, 11.06], [-4.04, 8.5, 11.07], [-2.02, 7.4, 11.61], [-4.04, 0.85, 12.39], [-4.04, 4.55, 12.91], [-2.02, 9.37, 12.91], [-2.02, 3.22, 13.53], [-4.04, 6.73, 14.13], [-2.02, 5.4, 14.75], [-4.04, 0.58, 14.75], [-2.02, 9.09, 15.27], [-4.04, 2.55, 16.06], [-4.04, 6.25, 16.58], [-2.02, 1.43, 16.58], [-2.02, 4.91, 17.2], [-4.04, 8.43, 17.8], [-2.02, 7.09, 18.42], [-4.04, 2.27, 18.42], [-2.02, 1.15, 18.94], [-4.04, 4.23, 19.7], [-4.03, 7.93, 20.24], [-2.0, 3.12, 20.24], [-2.0, 6.57, 20.82], [-4.08, 0.48, 21.52], [-2.02, 8.76, 21.9], [-4.03, 3.99, 22.01], [-2.03, 2.94, 22.62], [-4.08, 5.99, 23.23], [0.66, 9.56, 24.32], [-2.05, 4.95, 23.8], [-1.72, 8.3, 24.35], [0.0, 3.3, 6.83], [-10.1, 2.53, 7.78], [-0.0, 6.85, 7.45], [2.01, 5.77, 7.87], [-0.0, 8.78, 8.74], [0.01, 2.94, 9.32], [2.02, 7.72, 9.21], [-10.1, 1.47, 9.94], [0.0, 5.09, 10.47], [-10.11, 3.71, 11.06], [-0.0, 8.5, 11.07], [2.02, 7.4, 11.61], [-0.0, 0.85, 12.39], [0.0, 4.55, 12.91], [2.02, 9.37, 12.91], [-10.11, 3.22, 13.53], [-0.0, 6.73, 14.13], [2.02, 5.4, 14.75], [0.0, 0.58, 14.75], [2.02, 9.09, 15.27], [0.0, 2.55, 16.06], [-0.0, 6.25, 16.58], [-10.11, 1.43, 16.58], [2.02, 4.91, 17.2], [0.0, 8.43, 17.8], [2.02, 7.09, 18.42], [-0.0, 2.27, 18.42], [-10.11, 1.15, 18.94], [0.01, 4.23, 19.76], [0.01, 7.97, 20.23], [-10.11, 3.09, 20.25], [2.01, 6.61, 20.93], [-0.12, 0.47, 21.66], [1.87, 8.81, 22.03], [0.04, 3.97, 22.11], [-10.08, 2.81, 22.62], [0.06, 5.83, 23.55], [-0.78, 0.01, 23.97], [-10.0, 4.84, 23.81], [-3.87, 2.18, 24.93], [-2.27, 0.12, 38.57], [-3.8, 1.99, 39.25], [-1.96, 2.83, 38.0], [-10.13, 2.98, 37.8], [0.18, 0.9, 37.34], [-2.73, 0.9, 36.04], [-0.07, 3.27, 36.53], [-2.72, 3.78, 35.54], [-10.4, 4.08, 35.01], [-0.66, 1.98, 34.46], [-3.21, 2.16, 33.82], [-0.64, 4.56, 33.52], [-10.5, 2.08, 33.0], [4.01, 9.62, 32.18], [-1.86, 2.21, 31.69], [0.24, 3.38, 31.3], [-1.66, 5.26, 30.75], [-10.87, 1.43, 30.26], [-1.17, 0.28, 29.62], [-3.04, 1.73, 28.73], [-0.95, 3.02, 29.05], [-3.02, 5.18, 28.1], [0.23, 1.02, 27.3], [1.75, 9.62, 26.97], [0.09, 2.64, 25.37], [-2.12, 2.79, 26.56], [-2.36, 6.19, 25.64], [-5.3, 7.34, 38.57], [-6.83, 9.21, 39.25], [-9.04, 0.42, 38.0], [-5.08, 0.57, 37.8], [-2.85, 8.13, 37.34], [-5.77, 8.13, 36.04], [-7.15, 0.86, 36.53], [-9.79, 1.37, 35.54], [-5.35, 1.67, 35.01], [-3.69, 9.2, 34.46], [-6.24, 9.39, 33.82], [-7.71, 2.15, 33.52], [-1.4, 9.31, 33.0], [-3.07, 7.21, 32.18], [-4.89, 9.44, 31.69], [-6.83, 0.97, 31.3], [-8.68, 2.95, 30.65], [-1.78, 8.53, 30.21], [-4.13, 7.31, 29.63], [-6.47, 9.21, 28.79], [-8.17, 0.54, 29.08], [-10.18, 2.9, 28.07], [-2.7, 8.09, 27.52], [-5.48, 7.53, 27.31], [-7.98, 0.38, 26.59], [-9.95, 1.08, 25.28], [-9.78, 3.85, 25.68], [-0.25, 4.93, 38.57], [-1.78, 6.8, 39.25], [0.06, 7.65, 38.0], [-8.11, 7.8, 37.8], [2.2, 5.72, 37.34], [-0.71, 5.72, 36.04], [1.95, 8.08, 36.53], [-0.7, 8.6, 35.54], [-8.38, 8.9, 35.01], [1.36, 6.8, 34.46], [-1.19, 6.98, 33.82], [1.38, 9.38, 33.52], [-8.47, 6.9, 33.0], [1.99, 4.8, 32.18], [0.17, 7.03, 31.69], [2.26, 8.2, 31.3], [-3.67, 0.42, 30.85], [-8.84, 6.18, 30.27], [0.91, 5.04, 29.57], [-1.01, 6.52, 28.61], [1.01, 7.86, 29.07], [-4.95, 0.42, 28.16], [2.14, 6.08, 27.22], [-0.24, 4.76, 26.95], [2.1, 7.82, 25.21], [-0.16, 7.68, 26.48], [-5.86, 0.89, 25.58], [-7.33, 2.52, 38.57], [-8.85, 4.39, 39.25], [-7.02, 5.24, 38.0], [-3.06, 5.39, 37.8], [-4.87, 3.31, 37.34], [-7.79, 3.31, 36.04], [-5.13, 5.68, 36.53], [-7.77, 6.19, 35.54], [-3.33, 6.49, 35.01], [-5.71, 4.39, 34.46], [-8.26, 4.57, 33.82], [-5.69, 6.97, 33.52], [-3.42, 4.49, 33.0], [-5.09, 2.39, 32.18], [-6.91, 4.62, 31.69], [-4.81, 5.79, 31.3], [-6.65, 7.66, 30.77], [-3.82, 3.65, 30.16], [-6.19, 2.47, 29.54], [-8.47, 4.49, 28.57], [-6.07, 5.23, 29.04], [-8.28, 7.79, 28.22], [-4.83, 3.09, 27.24], [-7.54, 2.72, 27.02], [-4.79, 5.4, 26.4], [-7.36, 5.48, 26.52], [-7.62, 8.21, 25.71]], "relaxed_positions_A": [[-8.08, 3.3, 6.83], [-6.06, 2.53, 7.78], [-8.09, 6.85, 7.45], [-6.07, 5.77, 7.87], [-8.09, 8.78, 8.74], [-8.08, 2.94, 9.32], [-6.06, 7.72, 9.21], [-6.06, 1.47, 9.94], [-8.08, 5.09, 10.47], [-6.07, 3.71, 11.06], [-8.09, 8.5, 11.07], [-6.06, 7.4, 11.61], [-8.09, 0.85, 12.39], [-8.09, 4.55, 12.91], [-6.06, 9.37, 12.91], [-6.06, 3.22, 13.53], [-8.09, 6.73, 14.13], [-6.06, 5.4, 14.75], [-8.09, 0.58, 14.75], [-6.06, 9.09, 15.27], [-8.09, 2.55, 16.06], [-8.09, 6.25, 16.58], [-6.06, 1.43, 16.58], [-6.06, 4.91, 17.2], [-8.09, 8.43, 17.8], [-6.06, 7.09, 18.42], [-8.09, 2.27, 18.42], [-6.06, 1.15, 18.94], [-8.08, 4.22, 19.76], [-8.14, 7.96, 20.23], [-6.07, 3.12, 20.25], [-6.09, 6.56, 20.78], [-8.08, 0.48, 21.5], [-6.14, 8.78, 21.74], [-8.09, 3.91, 22.11], [-6.02, 2.89, 22.65], [-8.03, 5.91, 23.41], [-7.81, -0.01, 23.96], [-6.05, 4.92, 23.71], [-5.87, 8.41, 24.12], [-4.04, 3.3, 6.83], [-2.02, 2.53, 7.78], [-4.04, 6.85, 7.45], [-2.03, 5.77, 7.87], [-4.04, 8.78, 8.74], [-4.04, 2.94, 9.32], [-2.02, 7.72, 9.21], [-2.02, 1.47, 9.94], [-4.04, 5.09, 10.47], [-2.02, 3.71, 11.06], [-4.04, 8.5, 11.07], [-2.02, 7.4, 11.61], [-4.04, 0.85, 12.39], [-4.04, 4.55, 12.91], [-2.02, 9.37, 12.91], [-2.02, 3.22, 13.53], [-4.04, 6.73, 14.13], [-2.02, 5.4, 14.75], [-4.04, 0.58, 14.75], [-2.02, 9.09, 15.27], [-4.04, 2.55, 16.06], [-4.04, 6.25, 16.58], [-2.02, 1.43, 16.58], [-2.02, 4.91, 17.2], [-4.04, 8.43, 17.8], [-2.02, 7.09, 18.42], [-4.04, 2.27, 18.42], [-2.02, 1.15, 18.94], [-4.04, 4.24, 19.7], [-4.03, 7.95, 20.23], [-2.0, 3.13, 20.24], [-2.01, 6.57, 20.83], [-4.08, 0.5, 21.46], [-2.01, 8.75, 21.9], [-4.03, 4.0, 22.02], [-2.02, 2.93, 22.63], [-4.07, 5.98, 23.27], [0.83, 9.68, 24.54], [-2.05, 4.95, 23.83], [-1.71, 8.36, 24.36], [0.0, 3.3, 6.83], [-10.1, 2.53, 7.78], [-0.0, 6.85, 7.45], [2.01, 5.77, 7.87], [-0.0, 8.78, 8.74], [0.01, 2.94, 9.32], [2.02, 7.72, 9.21], [-10.1, 1.47, 9.94], [0.0, 5.09, 10.47], [-10.11, 3.71, 11.06], [-0.0, 8.5, 11.07], [2.02, 7.4, 11.61], [0.0, 0.85, 12.39], [0.0, 4.55, 12.91], [2.02, 9.37, 12.91], [-10.11, 3.22, 13.53], [0.0, 6.73, 14.13], [2.02, 5.4, 14.75], [0.0, 0.58, 14.75], [2.02, 9.09, 15.27], [0.0, 2.55, 16.06], [0.0, 6.25, 16.58], [-10.11, 1.43, 16.58], [2.02, 4.91, 17.2], [0.0, 8.43, 17.8], [2.02, 7.09, 18.42], [0.0, 2.27, 18.42], [-10.11, 1.15, 18.94], [0.01, 4.25, 19.76], [0.01, 7.96, 20.24], [-10.12, 3.09, 20.26], [2.01, 6.63, 20.95], [-0.1, 0.47, 21.6], [1.85, 8.83, 22.09], [0.03, 3.98, 22.12], [-10.1, 2.82, 22.63], [0.05, 5.83, 23.58], [-0.61, -0.11, 23.89], [-10.02, 4.82, 23.86], [-3.9, 2.24, 24.94], [-2.27, 0.11, 38.62], [-3.8, 1.98, 39.3], [-1.97, 2.83, 38.05], [-10.13, 2.98, 37.86], [0.18, 0.9, 37.39], [-2.74, 0.9, 36.09], [-0.08, 3.26, 36.58], [-2.72, 3.78, 35.59], [-10.4, 4.08, 35.06], [-0.66, 1.98, 34.51], [-3.21, 2.16, 33.87], [-0.64, 4.56, 33.58], [-10.5, 2.08, 33.05], [4.01, 9.61, 32.23], [-1.86, 2.21, 31.75], [0.24, 3.38, 31.36], [-1.69, 5.24, 30.81], [-10.91, 1.42, 30.3], [-1.22, 0.29, 29.66], [-3.06, 1.74, 28.76], [-0.96, 3.04, 29.09], [-3.02, 5.14, 28.15], [0.24, 1.09, 27.36], [1.82, 9.54, 27.05], [0.12, 2.74, 25.43], [-2.11, 2.72, 26.61], [-2.36, 6.24, 25.72], [-5.31, 7.34, 38.62], [-6.83, 9.21, 39.3], [-9.04, 0.42, 38.05], [-5.08, 0.57, 37.86], [-2.85, 8.13, 37.39], [-5.77, 8.13, 36.09], [-7.15, 0.86, 36.58], [-9.79, 1.37, 35.59], [-5.35, 1.67, 35.06], [-3.7, 9.2, 34.51], [-6.25, 9.39, 33.87], [-7.71, 2.15, 33.58], [-1.4, 9.31, 33.05], [-3.07, 7.2, 32.23], [-4.89, 9.44, 31.75], [-6.84, 0.97, 31.36], [-8.67, 2.91, 30.74], [-1.79, 8.53, 30.24], [-4.12, 7.28, 29.67], [-6.5, 9.21, 28.83], [-8.22, 0.51, 29.1], [-10.15, 2.91, 28.16], [-2.7, 8.14, 27.53], [-5.47, 7.53, 27.37], [-8.0, 0.45, 26.61], [-10.05, 1.02, 25.3], [-9.7, 3.81, 25.73], [-0.25, 4.93, 38.62], [-1.78, 6.8, 39.3], [0.06, 7.65, 38.05], [-8.11, 7.8, 37.86], [2.2, 5.72, 37.39], [-0.71, 5.72, 36.09], [1.95, 8.08, 36.58], [-0.7, 8.59, 35.59], [-8.38, 8.9, 35.06], [1.36, 6.79, 34.51], [-1.19, 6.98, 33.87], [1.38, 9.38, 33.58], [-8.48, 6.9, 33.05], [1.98, 4.8, 32.23], [0.16, 7.03, 31.75], [2.26, 8.2, 31.36], [-3.7, 0.42, 30.87], [-8.88, 6.18, 30.32], [0.86, 5.04, 29.62], [-1.06, 6.55, 28.67], [1.0, 7.83, 29.11], [-4.92, 0.41, 28.17], [2.14, 6.06, 27.23], [-0.25, 4.76, 26.98], [2.12, 7.84, 25.17], [-0.14, 7.67, 26.5], [-5.9, 0.96, 25.6], [-7.33, 2.52, 38.62], [-8.85, 4.39, 39.3], [-7.02, 5.24, 38.05], [-3.06, 5.39, 37.86], [-4.88, 3.31, 37.39], [-7.79, 3.31, 36.09], [-5.13, 5.67, 36.58], [-7.77, 6.18, 35.59], [-3.33, 6.49, 35.06], [-5.72, 4.38, 34.51], [-8.27, 4.57, 33.87], [-5.69, 6.97, 33.58], [-3.42, 4.49, 33.05], [-5.09, 2.39, 32.23], [-6.91, 4.62, 31.75], [-4.82, 5.79, 31.36], [-6.66, 7.66, 30.8], [-3.83, 3.63, 30.2], [-6.19, 2.44, 29.58], [-8.45, 4.53, 28.63], [-6.05, 5.22, 29.09], [-8.34, 7.79, 28.29], [-4.82, 3.11, 27.27], [-7.52, 2.73, 27.14], [-4.76, 5.43, 26.45], [-7.32, 5.47, 26.57], [-7.6, 8.22, 25.8]], "largest_force_eV_per_A": 0.032}, "notes_on_the_results": {"warnings": ["The joined cell has rearranged, moving an atom of Se in LaCuOSe by 4.1 Å and an atom of Se in Pd₇Se₂ by 1.5 Å, and another search could end elsewhere.", "The crystals have begun to react or mix, and the values include that. These atoms have lost at least half of their shortest bonds to their own crystal, and are bonded to the other: 1 Se of LaCuOSe (from Cu to Pd).", "In the joined cell, through much of the slab of Pd₇Se₂, some distances between neighbours have changed by about 0.3 Å beyond any strain, so it may no longer have the structure that is named."]}, "run_times": ["structure search with the learned potential PET-MAD and D3 (228 atoms): 747 s on 16 vCPUs (AMD EPYC).", "r²SCAN+rVV10 potentials and edges of a bulk crystal in our DFT code (8 atoms): 5 s on 16 vCPUs (AMD EPYC).", "HSE06 band edges of a bulk crystal in our DFT code (8 atoms): 14 s on 16 vCPUs (Intel Xeon).", "r²SCAN+rVV10 relaxation of a slab in our DFT code, 7 runs (108 to 228 atoms): 175 to 2,265 s each on 16 vCPUs (AMD EPYC, Intel Xeon).", "r²SCAN+rVV10 single point of a slab in our DFT code, 3 runs (228 atoms): 759 to 999 s each on 60 vCPUs (Intel Xeon).", "r²SCAN+rVV10 single point of a slab in our DFT code, 4 runs (108 to 120 atoms): 240 to 421 s each on 16 vCPUs (AMD EPYC, Intel Xeon)."]}